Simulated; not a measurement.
{"formula": "Ti3VIn2", "space_group": "P-3m1", "property": "plasma frequency and Fermi velocity", "method": {"name": "r²SCAN", "program": "The DFT code and BoltzTraP2 26.3.1", "known_error": "In our tests on 28 metals, its plasma frequencies missed the measured ones by 13% in the median and were mostly too high, most of all in the magnets Fe and FeSn, at 1.7 and 2.6 times the measured."}, "notes": ["BoltzTraP2 interpolated the bands from 606 irreducible k-points. The sums over the Fermi surface are at 300 K, without spin–orbit coupling. The plasma frequency is Drude's, unscreened. All electrons are taken to have one mean free path λ, which isn't calculated. Correlations that make electrons heavier are left out.", "These are the figures of the magnetic order that is given, and can change much with that order.", "The remaining notes are on the crystal's structure and ground state.", "r²SCAN can give a metal moments that are too large, or that the real one lacks, and can choose the wrong order."], "structure": {"cell": {"a": 4.671, "c": 5.711}, "sites": [["Ti", "1a", 0, 0, 0], ["Ti", "2d", "1/3", "2/3", 0.3137], ["V", "1b", 0, 0, 0.5], ["In", "2d", "1/3", "2/3", 0.8]], "relaxed_in": "r²SCAN", "starting_structure": "a guess, made by putting other elements into a known structure and scaling its cell"}, "values": {"plasma_frequency_eV": 2.09, "rms_fermi_velocity_1e5_m_per_s": 2.09, "resistivity_times_mean_free_path_1e-16_ohm_m2": 25.3, "lowest_plasma_frequency_eV": 1.88, "highest_plasma_frequency_eV": 2.46, "resistivity_times_mean_free_path_along_best_axis_1e-16_ohm_m2": 19.0, "resistivity_times_mean_free_path_along_worst_axis_1e-16_ohm_m2": 30.2, "spin_polarisation_of_current_percent": -58}, "ground_state": {"method": "r²SCAN", "program": "dft", "energy_above_hull_meV_per_atom": 48, "magnetic_order": "ferromagnetic"}, "notes_on_the_results": {"notes": ["The plasma frequency is 1.88 eV in the ab plane and 2.46 along c, with a root mean square of 2.09.", "The resistivity times λ is 30.2 × 10⁻¹⁶ Ω m² in the ab plane and 19.0 along c, with a harmonic mean of 25.3.", "The mean plasma frequency is 0.95 eV for the majority spin and 1.86 eV for the minority spin, which add in squares. In these sums the two spins have 0.19 and 0.49 states per eV and atom, with root-mean-square velocities of 1.80 and 2.20 × 10⁵ m/s. With one relaxation time, the current's spin polarisation is 58%, in favour of the minority spin."]}, "run_times": {"this_property": ["r²SCAN single point with band energies, 5 runs (6 atoms, 1,152 k-points, spin-polarised): from 13 s (bands at 94 k-points) to 22 s (bands at 606 k-points) on 16 vCPUs (AMD EPYC), summing to 89 s.", "BoltzTraP2, band interpolation and Boltzmann transport, 3 runs (6 atoms, 9 bands): from 5 s (94 irreducible k-points) to 5 s (606 irreducible k-points) on 4 vCPUs (Intel Xeon), summing to 15 s.", "Together these used 25 vCPU-minutes."]}}